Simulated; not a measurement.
{"property": "how strain changes a point defect's energies", "host": "crystalline InGaZnO4 with Ga and Zn ordered", "formula": "InGaZnO4", "defect": "a vacancy of Zn paired with an interstitial H", "symbol": "v_Zn–H_i", "method": "Plane-wave PAW DFT, in a supercell of 168 sites with one k-point away from Γ, Gaussian smearing of 0.01 eV and no symmetry, at 0 K and without vibrations, dispersion or spin–orbit coupling. Each charge starts from its own lowest site, structure and spin, which a search of many sites, rebonded shapes and random moves had found in r²SCAN and HSE06, without strain and with an older build. HSE06 relaxed the atoms to 0.005 eV/Å without strain, and to 0.01 at each strain of the series. DD-r²SCAN and r²SCAN each moved the atoms again, without strain. Each method has its own lattice and elastic constants, and its cutoff's middle is 510 eV in HSE06, 570 eV in DD-r²SCAN and 570 eV in r²SCAN. DD-r²SCAN is a dielectric-dependent global hybrid on r²SCAN, whose 24.7% of exact exchange is the inverse of r²SCAN's optical permittivity. Each relaxed cell was searched for lower electronic states. A strained one starts from the unstrained structure and magnetic order, so another form may come lower under strain. Dipoles come from the stress less the perfect supercell's, averaged over the defect's own symmetry. Charged formation energies have Kumagai and Oba's correction, with r²SCAN's static permittivity and its slope in the strain. Their dipoles take the band edge's own slope, in place of the program's estimated offset.", "known_error": "Against measurements, and as a share of their mean size, HSE06 missed the volumes of 12 dopants in Si, Ge, GaAs and diamond by 20% on average, the pressure shifts of 16 levels in Si, Ge, GaAs and InP by 19%, and the traceless dipoles of 6 defects in Si and diamond by 26%, with every clear sign right. Most of those levels' shifts are largely the band's own. No other host was checked, and so no oxide or nitride.", "definitions": "Strain and stress are positive in tension. The conventional cell's a lies along x and its b in the plane of x and y, and tensors are listed as xx, yy, zz, yz, xz and xy. The elastic dipole is minus the formation energy's slope in the strain, with the atoms' chemical potentials fixed. The relaxation volume is that energy's slope in the pressure, where 1 Å³ is 6.24 meV/GPa. It's the crystal's change of volume at a fixed number of sites. An atom's listed neighbours are only its nearest, and may leave out bonds that are over about a tenth longer. So these volumes and the series leave out the new site that a vacancy's atom may take elsewhere, which its formation volume and enthalpy would include. A charged defect's values depend on where its electrons go, and have the Fermi level tied to the valence band's top unless they name the conduction band. Where a strain splits either edge, dipoles and slopes take its mean, while the series takes the highest valence state and the lowest conduction one. Under biaxial strain the crystal is a film on the named plane with a free face, and under uniaxial stress a bar along the named direction with free sides, both by linear elasticity. The values hold only for the printed form and its copies under the host's symmetry. Any form on an unlike site or along an unlike bond wasn't strained, though it can lie close in energy and have slopes of the other sign.", "notes": ["By the search it can also take the charge +1 and +2, at which it wasn't strained."], "host_crystal": {"space_group": "P2/m", "a_b_c_Å": {"HSE06": [5.751, 3.292, 8.862], "DD-r²SCAN": [5.718, 3.272, 8.774], "r²SCAN": [5.758, 3.296, 8.828]}, "β_in_HSE06_degrees": 103.1, "volume_per_atom_Å3": {"HSE06": 11.67, "DD-r²SCAN": 11.42, "r²SCAN": 11.65}, "bulk_modulus_GPa": {"HSE06": 171, "DD-r²SCAN": 189, "r²SCAN": 176}, "elastic_constants_in_HSE06_GPa": {"C11": 278, "C12": 146, "C13": 133, "C15": 8, "C22": 283, "C23": 132, "C25": -10, "C33": 206, "C35": 2, "C44": 73, "C46": -11, "C55": 71, "C66": 66}, "band_gap_eV": {"HSE06": 3.03, "DD-r²SCAN": 4.2, "r²SCAN": 1.79}, "gap_under_pressure_meV_per_GPa": {"HSE06": 23.1, "DD-r²SCAN": 23.0, "r²SCAN": 19.7}, "dipole_to_add_per_unit_charge_for_the_conduction_band_in_HSE06_eV": [6.1, 8.3, 1.0, 0.0, 0.0, 0.0]}, "states": [{"charge": -1, "net_spin_μB": 0, "structure_in_HSE06": {"point_group_within_0.1_Å": "m", "in_words": "One H has 1 O at 0.97 Å, and lies 0.92 Å from a site of Zn, which in the perfect crystal has 5 neighbours at a mean 2.06 Å.", "nearest_atoms_Å": ["H 0.00 0.00 0.00", "O -0.02 0.00 -0.97"]}, "Bader_charges_and_volumes_in_HSE06": "H +0.65 e and 2.0 Å³; the perfect host's Ga +1.99 e and 8.0 Å³; the perfect host's In +1.98 e and 11.6 Å³; the perfect host's O -1.33 e and 13.1 Å³; the perfect host's Zn +1.35 e and 9.8 Å³", "elastic_dipole_eV": {"HSE06": [0.7, 1.8, -7.1, 0.0, -0.9, 0.0], "DD-r²SCAN": [0.1, 1.3, -8.4, 0.0, -0.7, 0.0], "r²SCAN": [-0.6, 0.5, -8.7, 0.0, -0.5, 0.0]}, "relaxation_volume_Å3": {"HSE06": -2.9, "DD-r²SCAN": -3.2, "r²SCAN": -3.8}, "relaxation_volume_with_the_Fermi_level_at_the_conduction_band_Å3": {"HSE06": -6.6, "DD-r²SCAN": -6.9, "r²SCAN": -6.9}, "slopes_of_the_formation_energy": {"meV_per_%_of_biaxial_strain": {"(0 0 1)": {"HSE06": -115, "DD-r²SCAN": -118, "r²SCAN": -105}}, "meV_per_%_of_strain_under_uniaxial_stress": {"[1 0 0]": {"HSE06": -34, "DD-r²SCAN": -31, "r²SCAN": -28}}}}], "agreement_of_the_methods": "Each of the defect's volumes and slopes has 3 methods. Of the 4 that aren't close to zero, they agree on every sign, and their range is a median 14% of the largest size.", "series_in_HSE06": {"hydrostatic_pressure": {"volume_change_%": [-1.5, 0.0, 1.5], "pressure_GPa": [2.68, 0.0, -2.45], "band_gap_eV": [3.092, 3.032, 2.974], "charge_-1": {"change_in_formation_energy_meV": [-60, 0, 36], "mean_distance_from_H_to_its_1_nearest_O_Å": [0.974, 0.974, 0.973]}}, "biaxial_strain_on_(0 0 1)": {"strain_%": [-2.0, -1.0, 0.0, 1.0, 2.0], "stress_GPa": [-5.47, -2.64, 0.0, 2.47, 4.77], "volume_change_per_unit_strain": 0.71, "band_gap_eV": [3.303, 3.166, 3.032, 2.904, 2.783], "rise_of_the_valence_top_beyond_its_mean_slope_meV": [0, 0, 0, -1, -5], "charge_-1": {"change_in_formation_energy_meV": [206, 111, 0, -121, -248], "mean_distance_from_H_to_its_1_nearest_O_Å": [0.976, 0.975, 0.974, 0.973, 0.972]}}, "uniaxial_stress_along_[1 0 0]": {"strain_%": [-1.0, 0.0, 1.0], "stress_GPa": [-1.73, 0.0, 1.7], "volume_change_per_unit_strain": 0.24, "band_gap_eV": [3.063, 3.032, 3.002], "charge_-1": {"change_in_formation_energy_meV": [33, 0, -36], "mean_distance_from_H_to_its_1_nearest_O_Å": [0.974, 0.974, 0.973]}}}, "run_times": ["HSE06 relaxation and search for lower states of the perfect supercell, in the DFT code (168 atoms): 39 s on one H100.", "HSE06 relaxation and search for lower states, in the DFT code (168 atoms): 50 s on one H200.", "HSE06 relaxations and searches for lower states under strain of the perfect supercell, in the DFT code, 3 runs (168 atoms): 62 to 110 s each on one H200.", "HSE06 relaxations and searches for lower states under strain, in the DFT code (168 atoms): 228 s on one H100.", "DD-r²SCAN relaxation and search for lower states of the perfect supercell, in the DFT code (168 atoms): 48 s on one H200.", "DD-r²SCAN relaxation and search for lower states, in the DFT code (168 atoms): 49 s on one H200.", "r²SCAN relaxation and search for lower states of the perfect supercell, in the DFT code (168 atoms): 88 s on 16 vCPUs (AMD EPYC).", "r²SCAN relaxation and search for lower states, in the DFT code (168 atoms): 90 s on 16 vCPUs (AMD EPYC)."]}